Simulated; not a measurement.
{"property": "how strain changes a point defect's energies", "host": "θ-Al2O3", "formula": "Al2O3", "defect": "Hf on a site of Al paired with a vacancy of Al", "symbol": "Hf_Al–v_Al", "method": "Plane-wave PAW DFT, in a supercell of 190 sites with one k-point away from Γ, Gaussian smearing of 0.01 eV and no symmetry, at 0 K and without vibrations, dispersion or spin–orbit coupling. Each charge starts from its own lowest site, structure and spin, which a search of many sites, rebonded shapes and random moves had found in r²SCAN and HSE06, without strain and with an older build. HSE06 relaxed the atoms to 0.005 eV/Å without strain, and to 0.01 at each strain of the series. DD-r²SCAN and r²SCAN each moved the atoms again, without strain. Each method has its own lattice and elastic constants, and its cutoff's middle is 510 eV in HSE06, 570 eV in DD-r²SCAN and 570 eV in r²SCAN. DD-r²SCAN is a dielectric-dependent global hybrid on r²SCAN, whose 33.2% of exact exchange is the inverse of r²SCAN's optical permittivity. Each relaxed cell was searched for lower electronic states, with an open shell's net spin held. A strained one starts from the unstrained structure and magnetic order, so another form may come lower under strain. Dipoles come from the stress less the perfect supercell's, averaged over the defect's own symmetry. Charged formation energies have Kumagai and Oba's correction, with r²SCAN's static permittivity and its slope in the strain. Their dipoles take the band edge's own slope, in place of the program's estimated offset.", "known_error": "Against measurements, and as a share of their mean size, HSE06 missed the volumes of 12 dopants in Si, Ge, GaAs and diamond by 20% on average, the pressure shifts of 16 levels in Si, Ge, GaAs and InP by 19%, and the traceless dipoles of 6 defects in Si and diamond by 26%, with every clear sign right. Most of those levels' shifts are largely the band's own. No other host was checked, and so no oxide or nitride.", "definitions": "Strain and stress are positive in tension. The conventional cell's a lies along x and its b in the plane of x and y, and tensors are listed as xx, yy, zz, yz, xz and xy. The elastic dipole is minus the formation energy's slope in the strain, with the atoms' chemical potentials fixed. The relaxation volume is that energy's slope in the pressure, where 1 Å³ is 6.24 meV/GPa. It's the crystal's change of volume at a fixed number of sites. An atom's listed neighbours are only its nearest, and may leave out bonds that are over about a tenth longer. So these volumes and the series leave out the new site that a vacancy's atom may take elsewhere, which its formation volume and enthalpy would include. A charged defect's values depend on where its electrons go, and have the Fermi level tied to the valence band's top unless they name the conduction band. Where a strain splits either edge, dipoles and slopes take its mean, while the series takes the highest valence state and the lowest conduction one. Under biaxial strain the crystal is a film on the named plane with a free face, and under uniaxial stress a bar along the named direction with free sides, both by linear elasticity. The values hold only for the printed form and its copies under the host's symmetry. Any form on an unlike site or along an unlike bond wasn't strained, though it can lie close in energy and have slopes of the other sign.", "notes": ["At the charge 0: Another spin lay close in the search, so the spin is uncertain.", "By the search it can also take the charge +1, at which it wasn't strained.", "All the methods share a supercell and k-point that needn't have the host's symmetry. Where an unpaired electron has nearly equal orbitals to choose from, that can pick one or turn the dipole."], "host_crystal": {"space_group": "C2/m", "a_b_c_Å": {"HSE06": [11.802, 2.908, 5.615], "DD-r²SCAN": [11.706, 2.886, 5.578], "r²SCAN": [11.809, 2.91, 5.621]}, "β_in_HSE06_degrees": 104.1, "volume_per_atom_Å3": {"HSE06": 9.35, "DD-r²SCAN": 9.14, "r²SCAN": 9.37}, "bulk_modulus_GPa": {"HSE06": 203, "DD-r²SCAN": 219, "r²SCAN": 203}, "elastic_constants_in_HSE06_GPa": {"C11": 295, "C12": 123, "C13": 148, "C15": -30, "C22": 427, "C23": 72, "C25": 16, "C33": 443, "C35": 16, "C44": 81, "C46": 23, "C55": 112, "C66": 132}, "band_gap_eV": {"HSE06": 6.6, "DD-r²SCAN": 8.9, "r²SCAN": 5.57}, "gap_under_pressure_meV_per_GPa": {"HSE06": 45.4, "DD-r²SCAN": 45.2, "r²SCAN": 44.9}, "dipole_to_add_per_unit_charge_for_the_conduction_band_in_HSE06_eV": [8.7, 9.1, 10.5, 0.0, -1.7, 0.0]}, "states": [{"charge": 0, "net_spin_μB": 2, "structure_in_HSE06": {"point_group_within_0.04_Å": "m", "in_words": "One Hf lies between the sites, with 1 O at 1.83 Å and 5 O at 2.07 to 2.29 Å. A site of Al, which in the perfect crystal has 4 neighbours at a mean 1.76 Å, is empty, with 4 O at 1.82 to 1.92 Å from its middle. A site of Al, which in the perfect crystal has 4 neighbours at a mean 1.76 Å, is empty, with 4 O at 1.81 to 1.93 Å from its middle. The largest moments, in μB, are 0.78 on O and 0.78 on O.", "nearest_atoms_Å": ["Hf -0.35 0.00 -0.13", "O 1.19 -2.92 0.43", "O 1.19 2.92 0.43", "O -0.27 1.34 -1.71", "O 1.38 0.00 0.46", "O -0.27 -1.34 -1.71", "O -1.20 -1.37 1.34", "O -1.21 1.36 1.34", "O -2.62 -0.01 -0.47"]}, "Bader_charges_and_volumes_in_HSE06": "Hf +2.73 e and 10.0 Å³; the perfect host's Al +2.58 e and 3.3 Å³; the perfect host's O -1.72 e and 13.4 Å³", "elastic_dipole_eV": {"HSE06": [19.3, -2.5, 3.7, 0.0, 2.2, 0.0], "DD-r²SCAN": [20.2, -3.4, 5.2, 0.0, 2.2, 0.0], "r²SCAN": [18.9, -2.7, 2.5, 0.0, 2.5, 0.0]}, "relaxation_volume_Å3": {"HSE06": 6.8, "DD-r²SCAN": 6.7, "r²SCAN": 6.3}, "slopes_of_the_formation_energy": {"meV_per_%_of_biaxial_strain": {"(0 0 1)": {"HSE06": -154, "DD-r²SCAN": -147, "r²SCAN": -155}}, "meV_per_%_of_strain_under_uniaxial_stress": {"[1 0 0]": {"HSE06": -196, "DD-r²SCAN": -202, "r²SCAN": -197}}}}, {"charge": -1, "net_spin_μB": 1, "structure_in_HSE06": {"point_group_within_0.04_Å": "1", "in_words": "One Hf has 6 O at 1.99 to 2.17 Å, and lies 0.19 Å from a site of Al, which in the perfect crystal has 6 neighbours at a mean 1.92 Å. One Al lies between the sites, with 6 O at 1.84 to 1.97 Å. One Al lies between the sites, with 4 O at 1.80 to 1.86 Å and 2 O at 2.07 Å. A site of Al, which in the perfect crystal has 4 neighbours at a mean 1.76 Å, is empty, with 4 O at 1.74 to 1.87 Å from its middle. A site of Al, which in the perfect crystal has 4 neighbours at a mean 1.76 Å, is empty, with 4 O at 1.68 to 1.85 Å from its middle. A site of Al, which in the perfect crystal has 4 neighbours at a mean 1.76 Å, is empty, with 3 O at 1.74 to 1.79 Å and 1 O at 1.96 Å from its middle. The largest moments, in μB, are 0.84 on O.", "nearest_atoms_Å": ["Hf -3.50 0.00 0.18", "Al 0.21 -0.01 1.40", "Al 0.89 0.01 -1.59", "O 0.48 -1.31 -0.04", "O 0.48 1.31 -0.04", "O 2.54 0.00 -0.85", "O -0.18 1.40 2.52", "O -0.17 -1.43 2.51", "O 1.09 -1.42 -2.73", "O 1.09 1.44 -2.73", "O -0.90 0.01 -2.11", "O 2.07 0.00 1.57", "O -1.71 -0.01 1.10", "O 1.26 -0.01 4.71", "O 3.55 0.01 -3.93", "O -3.31 -1.62 -0.95", "O -3.32 1.62 -0.95", "O -5.57 0.00 -0.08", "O -3.82 1.53 1.67", "O -3.81 -1.53 1.69"]}, "Bader_charges_and_volumes_in_HSE06": "Hf +2.76 e and 9.6 Å³; Al +2.60 e and 3.1 Å³; Al +2.58 e and 3.1 Å³", "elastic_dipole_eV": {"HSE06": [13.8, -4.1, 20.1, 0.4, -0.2, 0.0], "DD-r²SCAN": [14.2, -4.2, 20.5, 0.4, 0.3, 0.0], "r²SCAN": [13.0, -4.4, 18.8, 0.4, 0.1, 0.0]}, "relaxation_volume_Å3": {"HSE06": 7.9, "DD-r²SCAN": 7.4, "r²SCAN": 7.2}, "relaxation_volume_with_the_Fermi_level_at_the_conduction_band_Å3": {"HSE06": 0.6, "DD-r²SCAN": 0.2, "r²SCAN": 0.1}, "slopes_of_the_formation_energy": {"meV_per_%_of_biaxial_strain": {"(0 0 1)": {"HSE06": 4, "DD-r²SCAN": 4, "r²SCAN": 8}}, "meV_per_%_of_strain_under_uniaxial_stress": {"[1 0 0]": {"HSE06": -86, "DD-r²SCAN": -90, "r²SCAN": -84}}}}, {"charge": -2, "net_spin_μB": 0, "structure_in_HSE06": {"point_group_within_0.1_Å": "1", "in_words": "One Hf lies between the sites, with 6 O at 1.92 to 2.29 Å. One Al lies between the sites, with 4 O at 1.81 to 1.84 Å and 2 O at 2.07 to 2.12 Å. One Al lies between the sites, with 5 O at 1.83 to 1.92 Å and 1 O at 2.14 Å. A site of Al, which in the perfect crystal has 4 neighbours at a mean 1.76 Å, is empty, with 1 O at 1.73 Å, 2 O at 1.90 Å and 1 O at 2.06 Å from its middle. A site of Al, which in the perfect crystal has 4 neighbours at a mean 1.76 Å, is empty, with 4 O at 1.75 to 1.84 Å from its middle. A site of Al, which in the perfect crystal has 4 neighbours at a mean 1.76 Å, is empty, with 3 O at 1.78 to 1.79 Å and 1 O at 1.97 Å from its middle. In all, the count of empty sites is 4, and that of guests and atoms off their own sites 3. The host's other largest moves are O by 0.35 Å.", "nearest_atoms_Å": ["Al -0.15 0.63 2.45", "Al 0.81 0.72 -0.37", "Hf -0.58 -1.04 -2.38", "O 0.31 -0.64 0.88", "O 0.30 1.98 0.88", "O 0.97 -3.65 -1.78", "O -1.26 0.54 -0.87", "O 1.11 -0.61 -1.59", "O -0.34 2.08 3.55", "O -1.76 0.66 1.61", "O -0.34 -0.80 3.56", "O 1.62 0.65 2.93", "O -0.48 0.46 -3.85", "O 1.02 2.10 -1.60", "O 2.67 0.71 -0.20", "O -1.41 -2.17 -0.81", "O -0.45 -2.21 -3.94", "O -2.78 0.65 4.74", "O -2.76 -0.82 -2.65"]}, "Bader_charges_and_volumes_in_HSE06": "Hf +2.75 e and 9.9 Å³; Al +2.58 e and 3.1 Å³; Al +2.59 e and 3.1 Å³", "elastic_dipole_eV": {"HSE06": [15.1, -17.3, 19.7, 4.9, -0.6, 2.8], "DD-r²SCAN": [15.2, -19.4, 20.9, 5.3, -0.2, 3.3], "r²SCAN": [14.5, -17.8, 19.0, 5.0, -0.1, 3.0]}, "relaxation_volume_Å3": {"HSE06": 5.0, "DD-r²SCAN": 4.4, "r²SCAN": 4.5}, "relaxation_volume_with_the_Fermi_level_at_the_conduction_band_Å3": {"HSE06": -9.5, "DD-r²SCAN": -10.1, "r²SCAN": -9.8}, "slopes_of_the_formation_energy": {"meV_per_%_of_biaxial_strain": {"(0 0 1)": {"HSE06": 123, "DD-r²SCAN": 148, "r²SCAN": 128}}, "meV_per_%_of_strain_under_uniaxial_stress": {"[1 0 0]": {"HSE06": -132, "DD-r²SCAN": -135, "r²SCAN": -131}}}}], "levels": [{"transition": "(0/-1)", "notes": ["These charges' lowest forms are different centres, on unlike sites, along unlike axes or with their parts exchanged. So this level and its shifts hold only if the defect can move from one to the other."], "above_the_valence_band_eV": {"HSE06": 1.3, "DD-r²SCAN": 2.53, "r²SCAN": 0.72}, "growth_of_its_distance_from_the_valence_band_meV_per_GPa": {"HSE06": 7, "DD-r²SCAN": 5, "r²SCAN": 6}, "growth_of_its_distance_from_the_conduction_band_meV_per_GPa": {"HSE06": 39, "DD-r²SCAN": 40, "r²SCAN": 39}}, {"transition": "(-1/-2)", "notes": ["These charges' lowest forms are different centres, on unlike sites, along unlike axes or with their parts exchanged. So this level and its shifts hold only if the defect can move from one to the other."], "above_the_valence_band_eV": {"HSE06": 2.02, "DD-r²SCAN": 3.27, "r²SCAN": 1.2}, "growth_of_its_distance_from_the_valence_band_meV_per_GPa": {"HSE06": -18, "DD-r²SCAN": -19, "r²SCAN": -17}, "growth_of_its_distance_from_the_conduction_band_meV_per_GPa": {"HSE06": 63, "DD-r²SCAN": 64, "r²SCAN": 62}}], "agreement_of_the_methods": "Each of the defect's volumes and slopes has 3 methods. Of the 14 that aren't close to zero, they agree on every sign, and their range is a median 7% of the largest size. They agree on the order of the charges' volumes.", "series_in_HSE06": {"hydrostatic_pressure": {"volume_change_%": [-1.5, 0.0, 1.5], "pressure_GPa": [3.14, 0.0, -2.96], "band_gap_eV": [6.74, 6.601, 6.464], "charge_0": {"change_in_formation_energy_meV": [128, 0, -130], "mean_distance_from_Hf_to_its_1_nearest_O_Å": [1.828, 1.833, 1.838], "mean_distance_from_an_empty_site_of_Al_to_its_neighbours_Å": [1.851, 1.865, 1.879]}, "charge_-1": {"change_in_formation_energy_meV": [143, 0, -154], "mean_distance_from_Hf_to_its_6_nearest_O_Å": [2.061, 2.068, 2.074], "mean_distance_from_an_empty_site_of_Al_to_its_neighbours_less_any_that_has_left_its_site_Å": [1.78, 1.795, 1.81]}, "charge_-2": {"change_in_formation_energy_meV": [83, 0, -99], "mean_distance_from_Hf_to_its_4_nearest_O_Å": [2.014, 2.022, 2.03], "mean_distance_from_an_empty_site_of_Al_to_its_neighbours_less_any_that_has_left_its_site_Å": [1.828, 1.842, 1.857]}, "(0/-1)_between_different_centres_above_the_valence_band_eV": [1.312, 1.297, 1.273], "(-1/-2)_between_different_centres_above_the_valence_band_eV": [1.96, 2.02, 2.075]}, "biaxial_strain_on_(0 0 1)": {"strain_%": [-2.0, -1.0, 0.0, 1.0, 2.0], "stress_GPa": [-8.42, -4.26, 0.0, 4.25, 8.42], "volume_change_per_unit_strain": 1.5, "band_gap_eV": [6.832, 6.719, 6.601, 6.475, 6.341], "rise_of_the_valence_top_beyond_its_mean_slope_meV": [-4, 0, 0, 0, -1], "charge_0": {"change_in_formation_energy_meV": [250, 140, 0, -168, -362], "mean_distance_from_Hf_to_its_1_nearest_O_Å": [1.818, 1.825, 1.833, 1.84, 1.848], "mean_distance_from_an_empty_site_of_Al_to_its_neighbours_Å": [1.838, 1.851, 1.865, 1.881, 1.897]}, "charge_-1": {"change_in_formation_energy_meV": [-36, -14, 0, -3, -28], "mean_distance_from_Hf_to_its_6_nearest_O_Å": [2.052, 2.06, 2.068, 2.075, 2.083], "mean_distance_from_an_empty_site_of_Al_to_its_neighbours_less_any_that_has_left_its_site_Å": [1.777, 1.785, 1.795, 1.805, 1.816]}, "charge_-2": {"change_in_formation_energy_meV": [-404, -165, 0, 101, 139], "mean_distance_from_Hf_to_its_4_nearest_O_Å": [2.028, 2.02, 2.022, 2.026, 2.032], "mean_distance_from_an_empty_site_of_Al_to_its_neighbours_less_any_that_has_left_its_site_Å": [1.816, 1.828, 1.842, 1.857, 1.873]}, "(0/-1)_between_different_centres_above_the_valence_band_eV": [1.011, 1.143, 1.297, 1.462, 1.631], "(-1/-2)_between_different_centres_above_the_valence_band_eV": [1.651, 1.868, 2.02, 2.123, 2.187]}, "uniaxial_stress_along_[1 0 0]": {"strain_%": [-1.0, 0.0, 1.0], "stress_GPa": [-2.06, 0.0, 2.1], "volume_change_per_unit_strain": 0.44, "band_gap_eV": [6.627, 6.601, 6.574], "charge_0": {"change_in_formation_energy_meV": [198, 0, -193], "mean_distance_from_Hf_to_its_1_nearest_O_Å": [1.828, 1.833, 1.837], "mean_distance_from_an_empty_site_of_Al_to_its_neighbours_Å": [1.861, 1.865, 1.869]}, "charge_-1": {"change_in_formation_energy_meV": [85, 0, -86], "mean_distance_from_Hf_to_its_6_nearest_O_Å": [2.066, 2.068, 2.069], "mean_distance_from_an_empty_site_of_Al_to_its_neighbours_less_any_that_has_left_its_site_Å": [1.793, 1.795, 1.797]}, "charge_-2": {"change_in_formation_energy_meV": [129, 0, -135], "mean_distance_from_Hf_to_its_4_nearest_O_Å": [2.021, 2.022, 2.023], "mean_distance_from_an_empty_site_of_Al_to_its_neighbours_less_any_that_has_left_its_site_Å": [1.838, 1.842, 1.847]}, "(0/-1)_between_different_centres_above_the_valence_band_eV": [1.184, 1.297, 1.404], "(-1/-2)_between_different_centres_above_the_valence_band_eV": [2.063, 2.02, 1.971]}}, "run_times": ["HSE06 relaxation and search for lower states of the perfect supercell, in the DFT code (190 atoms): 25 s on one H200.", "HSE06 relaxation and search for lower states, in the DFT code, 3 runs (189 atoms): 34 to 43 s each on one H100.", "HSE06 relaxations and searches for lower states under strain of the perfect supercell, in the DFT code, 3 runs (190 atoms): 43 to 73 s each on one H200.", "HSE06 relaxations and searches for lower states under strain, in the DFT code, 3 runs (189 atoms): 179 to 220 s each on one H100.", "DD-r²SCAN relaxation and search for lower states of the perfect supercell, in the DFT code (190 atoms): 34 s on one H200.", "DD-r²SCAN relaxation and search for lower states, in the DFT code, 3 runs (189 atoms): 38 to 58 s each on one H100.", "r²SCAN relaxation and search for lower states of the perfect supercell, in the DFT code (190 atoms): 121 s on 8 vCPUs (AMD EPYC).", "r²SCAN relaxation and search for lower states, in the DFT code, 3 runs (189 atoms): 238 to 380 s each on 8 vCPUs (AMD EPYC 9755)."]}